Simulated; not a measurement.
{"series": "Defects on a site of Si in silicon, at the charge +1", "what_changes": "the guest", "about": "These values are gathered from the members' own records, and the series may have further members that aren't given here. A pair of members is compared in the methods that have both. The methods disagree on it if two put it in opposite orders, each by more than any stated margin, and it's otherwise too close to tell if one is within that margin. Signs are counted likewise. A percentage is null where the mean size is within the margin. Agreement between methods doesn't show that they're right.", "quantities": [{"quantity": "the relaxation volume with the Fermi level tied to the conduction band's edge, in Å³", "methods_and_checks": ["Plane-wave PAW DFT, from supercells' stresses, with each method on its own lattice. Against measurements, and as a share of their mean size, HSE06 missed the volumes of 12 dopants in Si, Ge, GaAs and diamond by 20% on average, the pressure shifts of 16 levels in Si, Ge, GaAs and InP by 19%, and the traceless dipoles of 6 defects in Si and diamond by 26%, with every clear sign right. Most of those levels' shifts are largely the band's own. No other host was checked, and so no oxide or nitride."], "members": [{"member": "Ag on a site of Si", "HSE06": 2.9, "DD-r²SCAN": 2.5, "r²SCAN": 2.2}, {"member": "As on a site of Si", "HSE06": -0.5, "DD-r²SCAN": -0.5, "r²SCAN": -0.4}, {"member": "Au on a site of Si", "HSE06": -0.3, "DD-r²SCAN": -0.3, "r²SCAN": -0.3}, {"member": "Bi on a site of Si", "HSE06": 12.5, "DD-r²SCAN": 12.8, "r²SCAN": 13.0}, {"member": "Cd on a site of Si", "HSE06": 8.7, "DD-r²SCAN": 8.3, "r²SCAN": 8.0}, {"member": "Cl on a site of Si", "HSE06": 8.0, "DD-r²SCAN": 8.2, "r²SCAN": 7.8}, {"member": "Cu on a site of Si", "HSE06": -5.6, "DD-r²SCAN": -6.0, "r²SCAN": -6.2}, {"member": "Fe on a site of Si", "HSE06": -0.9, "DD-r²SCAN": -1.6, "r²SCAN": -2.4}, {"member": "Ir on a site of Si", "HSE06": -5.4, "DD-r²SCAN": -5.2, "r²SCAN": -5.2}, {"member": "Mg on a site of Si", "HSE06": 9.7, "DD-r²SCAN": 9.7, "r²SCAN": 9.4}, {"member": "Mn on a site of Si", "HSE06": 3.4, "DD-r²SCAN": 2.1, "r²SCAN": 0.2}, {"member": "N on a site of Si", "HSE06": -29.3, "DD-r²SCAN": -28.5, "r²SCAN": -28.3}, {"member": "Nb on a site of Si", "HSE06": -2.8, "DD-r²SCAN": -2.0, "r²SCAN": -2.1}, {"member": "Ni on a site of Si", "HSE06": -9.5, "DD-r²SCAN": -9.4, "r²SCAN": -9.4}, {"member": "O on a site of Si", "HSE06": -7.4, "DD-r²SCAN": -7.5, "r²SCAN": -7.7}, {"member": "Pd on a site of Si", "HSE06": -4.0, "DD-r²SCAN": -3.9, "r²SCAN": -3.8}, {"member": "Pt on a site of Si", "HSE06": -4.2, "DD-r²SCAN": -4.0, "r²SCAN": -4.0}, {"member": "Re on a site of Si", "HSE06": 0.6, "DD-r²SCAN": 0.7, "r²SCAN": 0.4}, {"member": "Rh on a site of Si", "HSE06": -6.2, "DD-r²SCAN": -6.0, "r²SCAN": -5.9}, {"member": "S on a site of Si", "HSE06": -3.2, "DD-r²SCAN": -2.7, "r²SCAN": -2.7}, {"member": "Sb on a site of Si", "HSE06": 8.8, "DD-r²SCAN": 9.1, "r²SCAN": 9.2}, {"member": "Sc on a site of Si", "HSE06": 1.9, "DD-r²SCAN": 2.4, "r²SCAN": 2.3}, {"member": "Se on a site of Si", "HSE06": 2.3, "DD-r²SCAN": 2.7, "r²SCAN": 2.7}, {"member": "Ta on a site of Si", "HSE06": -2.0, "DD-r²SCAN": -1.5, "r²SCAN": -1.6}, {"member": "Tc on a site of Si", "HSE06": 0.2, "DD-r²SCAN": 0.4, "r²SCAN": 0.2}, {"member": "Te on a site of Si", "HSE06": 9.4, "DD-r²SCAN": 9.9, "r²SCAN": 10.0}, {"member": "Y on a site of Si", "HSE06": 7.8, "r²SCAN": 8.6, "HSEsol": 6.5}, {"member": "a vacancy of Si", "HSE06": -12.3, "DD-r²SCAN": -10.3, "r²SCAN": -10.8}], "agreement": {"margin": 0.7, "all methods": {"on_each_member's_sign": {"agree": 23, "disagree": 0, "too_close_to_tell": 5}, "on_each_pair's_order": {"agree": 343, "disagree": 3, "too_close_to_tell": 32}}, "r²SCAN against HSE06": {"on_each_member's_sign": {"agree": 23, "disagree": 0, "too_close_to_tell": 5}, "on_each_pair's_order": {"agree": 343, "disagree": 3, "too_close_to_tell": 32}, "mean_difference": 0.0214, "mean_absolute_difference_as_percent_of_the_mean_size": 9.4, "mean_absolute_difference_in_changes_between_members_as_percent_of_their_mean_size": 9.4}, "DD-r²SCAN against HSE06": {"on_each_member's_sign": {"agree": 23, "disagree": 0, "too_close_to_tell": 4}, "on_each_pair's_order": {"agree": 326, "disagree": 0, "too_close_to_tell": 25}, "mean_difference": 0.17, "mean_absolute_difference_as_percent_of_the_mean_size": 6.9, "mean_absolute_difference_in_changes_between_members_as_percent_of_their_mean_size": 6.6}}}]}